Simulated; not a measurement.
{"formula": "Hf3Nb2Sn3", "space_group": "P6_3/mcm", "property": "plasma frequency and Fermi velocity", "method": {"name": "r²SCAN", "program": "The DFT code and BoltzTraP2 26.3.1", "known_error": "In our tests on 28 metals, its plasma frequencies missed the measured ones by 13% in the median and were mostly too high, most of all in the magnets Fe and FeSn, at 1.7 and 2.6 times the measured."}, "notes": ["BoltzTraP2 interpolated the bands from 12900 irreducible k-points. The sums over the Fermi surface are at 300 K, without spin–orbit coupling. The plasma frequency is Drude's, unscreened. All electrons are taken to have one mean free path λ, which isn't calculated. Correlations that make electrons heavier are left out."], "caution": "Some of these results are doubtful; see the notes after them.", "values": {"plasma_frequency_eV": 2.35, "rms_fermi_velocity_1e5_m_per_s": 2.62, "resistivity_times_mean_free_path_1e-16_ohm_m2": 25.5, "lowest_plasma_frequency_eV": 2.03, "highest_plasma_frequency_eV": 2.89, "resistivity_times_mean_free_path_along_best_axis_1e-16_ohm_m2": 19.7, "resistivity_times_mean_free_path_along_worst_axis_1e-16_ohm_m2": 30.0}, "structure": {"cell": {"a": 8.31, "c": 5.573}, "sites": [["Hf", "6g", 0.2448, 0, 0.25], ["Nb", "4d", "1/3", "2/3", 0], ["Sn", "6g", 0.6043, 0, 0.25]], "relaxed_in": "r²SCAN", "starting_structure": "a guess, made by putting other elements into another crystal's structure, and relaxing or resizing it with learned potentials"}, "ground_state": {"method": "r²SCAN", "program": "dft", "energy_above_hull_meV_per_atom": 0, "magnetic_order": "none"}, "notes_on_the_results": {"notes": ["The plasma frequency is 2.03 eV in the ab plane and 2.89 along c, with a root mean square of 2.35. On their own k-mesh, these sums have 0.64 states per eV and atom at the Fermi level.", "The resistivity times λ is 30.0 × 10⁻¹⁶ Ω m² in the ab plane and 19.7 along c, with a harmonic mean of 25.5.", "These figures aren't quite converged: between the two densest k-meshes that were used, the lowest, the middle and the highest plasma frequency differ by 0.00, 0.00 and 0.23 eV, and their root mean square by 4%."]}, "run_times": {"this_property": ["r²SCAN single point with band energies, 30 runs (16 atoms, 175 k-points): from 11 s (bands at 35 k-points) to 3.5 min (bands at 1,290 k-points) on 16 vCPUs, summing to 49 min.", "BoltzTraP2, band interpolation and Boltzmann transport, 6 runs (16 atoms, 8 bands): from 3 s (144 irreducible k-points) to 51 s (2,400 irreducible k-points) on 4 vCPUs, summing to 76 s.", "BoltzTraP2, band interpolation and Boltzmann transport, 2 runs (16 atoms, 8 bands): 4.5 min (6,528 irreducible k-points) and 18 min (12,900 irreducible k-points) on 32 vCPUs (Intel Xeon).", "Together these used 25 vCPU-hours."]}}